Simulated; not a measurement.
{"material": "amorphous Si₄₁Al₃₁Sr₁₉Y₉ oxide", "family": "silicate, aluminate and oxynitride glasses", "design": {"Al": 31, "Mg": 0, "Sr": 19, "La": 0, "Y": 9, "Sc": 0, "Ta": 0, "Ti": 0, "nitrogen": 0}, "nominal_atomic_percent": {"Si": 15.71, "Al": 11.88, "Sr": 7.28, "Y": 3.45, "O": 61.69}, "method": "One small cell of this glass, which a learned potential quenched from the melt. r²SCAN in the DFT code relaxed the atoms without spin, in a cell whose volume the potential had set, and HSE06 was run on the result. A gap lies between a cell's highest filled and lowest empty levels at Γ, so tail and defect states count. The formation energy is from the elements' crystals and O₂ and N₂ molecules, with no correction. The quench is many orders of magnitude faster than any real melt's, and the glass has no hydrogen or pores, so a deposited film may be denser or lighter. This composition may crystallise or unmix when it is really melted.", "check_against_measurements": "None of these values has been checked against measurements.", "atoms_in_the_cell": {"Al": 9, "O": 48, "Si": 12, "Sr": 6, "Y": 3}, "shows_crystalline_order": false, "formation_energy_ev_per_atom": -3.178, "r2scan_gap_ev": 4.388, "hse06_gap_ev": 5.481, "relaxation": {"converged": true, "steps": 5, "energy_change_ev": -0.101, "largest_force_left_ev_per_angstrom": 0.047}, "structure_from_the_learned_potential": {"cubic_cell_side_angstrom": 10.344, "positions_angstrom": {"Al": [[7.827, 2.638, 9.736], [8.055, 7.446, 7.664], [6.562, 3.754, 2.0], [4.62, 9.022, 0.014], [1.726, 2.755, 1.619], [7.276, 9.917, 9.268], [4.406, 2.73, 6.236], [4.714, 9.028, 3.104], [5.137, 5.741, 7.47]], "O": [[4.407, 10.208, 9.066], [4.233, 6.793, 6.359], [5.304, 4.99, 3.08], [3.759, 0.668, 3.768], [9.02, 0.777, 2.839], [5.941, 7.747, 2.804], [7.576, 9.126, 7.753], [5.116, 4.24, 6.573], [3.068, 5.76, 3.995], [9.363, 7.38, 8.916], [0.686, 3.904, 8.004], [2.977, 3.61, 2.501], [3.91, 9.265, 1.585], [3.978, 2.001, 7.789], [2.002, 3.272, 10.256], [3.6, 5.821, 1.259], [6.368, 9.093, 0.229], [0.822, 8.734, 0.005], [3.81, 7.628, 9.648], [2.086, 5.763, 9.335], [7.226, 5.578, 1.847], [3.545, 8.288, 4.187], [10.264, 4.87, 0.091], [6.791, 6.25, 7.587], [5.605, 2.036, 5.091], [4.572, 5.184, 9.094], [6.666, 3.548, 0.296], [1.961, 0.106, 8.356], [8.415, 3.477, 8.297], [1.719, 6.953, 5.801], [6.05, 10.256, 3.358], [1.581, 1.067, 1.317], [8.785, 8.535, 4.038], [1.301, 0.248, 4.711], [9.587, 3.017, 5.955], [9.909, 6.026, 3.926], [7.373, 6.236, 4.383], [2.825, 2.424, 5.438], [8.116, 3.333, 2.753], [0.238, 3.147, 2.525], [8.844, 9.691, 10.259], [5.498, 2.361, 2.421], [6.904, 1.255, 9.277], [9.168, 7.555, 1.346], [9.926, 1.362, 7.98], [9.044, 7.024, 6.25], [3.498, 10.316, 6.306], [9.144, 2.145, 0.544]], "Si": [[5.292, 1.351, 3.655], [3.175, 7.023, 5.148], [9.219, 2.24, 2.2], [9.632, 8.203, 10.277], [2.737, 0.817, 5.09], [9.756, 2.898, 7.567], [8.873, 7.05, 4.661], [6.429, 6.259, 3.05], [1.128, 4.435, 9.508], [3.454, 0.45, 7.892], [3.669, 5.028, 2.685], [3.588, 6.081, 9.975]], "Sr": [[1.126, 4.493, 5.184], [7.454, 4.321, 6.047], [4.649, 2.429, 10.051], [1.625, 9.357, 2.533], [1.647, 7.903, 8.022], [9.382, 0.322, 5.486]], "Y": [[7.781, 9.294, 2.142], [0.471, 0.621, 9.859], [9.38, 5.341, 1.917]]}}, "structure_relaxed_by_dft": {"cubic_cell_side_angstrom": 10.344, "positions_angstrom": {"Al": [[7.845, 2.645, 9.722], [8.064, 7.443, 7.672], [6.562, 3.756, 1.973], [4.617, 9.002, 0.006], [1.732, 2.723, 1.657], [7.282, 9.92, 9.251], [4.412, 2.731, 6.26], [4.706, 9.03, 3.101], [5.142, 5.746, 7.484]], "O": [[4.431, 10.172, 9.033], [4.22, 6.796, 6.381], [5.306, 4.967, 3.081], [3.737, 0.687, 3.751], [9.01, 0.799, 2.833], [5.925, 7.741, 2.772], [7.604, 9.121, 7.748], [5.133, 4.243, 6.58], [3.067, 5.771, 4.005], [9.387, 7.404, 8.92], [0.709, 3.888, 8.016], [2.963, 3.615, 2.536], [3.905, 9.273, 1.576], [3.973, 1.989, 7.809], [1.945, 3.219, 10.285], [3.598, 5.806, 1.269], [6.365, 9.117, 0.229], [0.825, 8.747, 0.033], [3.787, 7.615, 9.653], [2.09, 5.729, 9.355], [7.201, 5.579, 1.811], [3.546, 8.289, 4.191], [10.242, 4.881, 0.068], [6.798, 6.249, 7.596], [5.602, 2.032, 5.096], [4.592, 5.187, 9.108], [6.659, 3.533, 0.276], [1.977, 0.054, 8.358], [8.443, 3.486, 8.287], [1.711, 6.983, 5.796], [6.036, 10.26, 3.358], [1.582, 1.037, 1.367], [8.745, 8.55, 4.042], [1.292, 0.271, 4.715], [9.607, 3.057, 5.956], [9.891, 6.053, 3.901], [7.345, 6.243, 4.368], [2.827, 2.449, 5.447], [8.127, 3.359, 2.704], [0.235, 3.169, 2.514], [8.843, 9.7, 10.262], [5.521, 2.345, 2.41], [6.929, 1.26, 9.263], [9.164, 7.572, 1.349], [9.944, 1.361, 7.957], [9.022, 6.995, 6.236], [3.5, 10.341, 6.288], [9.166, 2.151, 0.525]], "Si": [[5.277, 1.352, 3.662], [3.178, 7.039, 5.17], [9.226, 2.254, 2.174], [9.639, 8.223, 10.283], [2.726, 0.844, 5.084], [9.777, 2.9, 7.559], [8.846, 7.057, 4.646], [6.418, 6.259, 3.03], [1.121, 4.408, 9.528], [3.461, 0.434, 7.879], [3.671, 5.03, 2.702], [3.588, 6.061, 9.983]], "Sr": [[1.117, 4.517, 5.181], [7.476, 4.362, 6.088], [4.716, 2.286, 10.074], [1.614, 9.329, 2.543], [1.634, 7.876, 8.054], [9.353, 0.344, 5.498]], "Y": [[7.783, 9.324, 2.126], [0.503, 0.629, 9.859], [9.362, 5.343, 1.895]]}}, "run_times": ["a learned potential's quench at 7 K/ps in LAMMPS, 4 melts to a run, 4 runs (399 to 402 atoms): 4,333 to 4,568 s each on 4 vCPUs (AMD EPYC).", "a learned potential's quench of 6 small cells in LAMMPS (78 atoms): 253 s on 4 vCPUs (AMD EPYC).", "r²SCAN relaxation, 6 runs (76 to 81 atoms): 38 to 66 s each on 16 vCPUs (AMD EPYC, Intel Xeon).", "r²SCAN single point, 6 runs (76 to 81 atoms): 10 to 12 s each on 16 vCPUs (AMD EPYC, Intel Xeon).", "HSE06 single point, 6 runs (76 to 81 atoms): 18 to 26 s each on 16 vCPUs (AMD EPYC, Intel Xeon)."]}